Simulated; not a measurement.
{"series": "Thermal ALD on RuAl(100) from Ru(dmbd)(CO)3", "what_changes": "the co-reactant", "about": "These values are gathered from the members' own records, and the series may have further members that aren't given here. A pair of members is compared in the methods that have both. The methods disagree on it if two put it in opposite orders, each by more than any stated margin, and it's otherwise too close to tell if one is within that margin. Signs are counted likewise. A percentage is null where the mean size is within the margin. Agreement between methods doesn't show that they're right.", "quantities": [{"quantity": "the width of the film's window of self-limited growth up to 400 °C, in K (25 for each temperature in it)", "methods_and_checks": ["Our own mean-field simulations of thermal ALD on one face of the film, every 25 °C from 50 to 650 °C, with rate constants from plane-wave DFT: rev-vdW-DF2's structures and vibrations, and each functional's single points. Doses are 10 Pa of the precursor for 2 s and 100 Pa of each co-reactant for 10 s. optB88-vdW is close kin to rev-vdW-DF2, and RPBE has no dispersion, which can give a molecule a false barrier to landing. The model has only the film's own surface and buries free carbon only where a quantity says so, so it can miss the decomposition that ends a real window. It assumes that by-products never return, so that an uphill cycle can run, that a dose of Si or B limits itself, and that just one layer of a compound film can react in a cycle, and mixes freely. It also assumes that H and a co-reactant's own species don't crowd the precursor's, though in DFT's layers they do. Many windows rest on that, so a note gives rev-vdW-DF2's value with shared crowding where it differs. Each cycle has its own list of steps, whose choice can change a carbon-bearing precursor's growth hundreds of times, and decide whether there is any. A full layer can jam, since a step's products need their whole size in it, which can give a false lack of growth. Growth can be very sensitive to those sizes: making one residue 7% smaller cut one cycle's a hundredfold, and giving fragments that differ only in H their own sizes, in place of one, moved some onsets by over 200 K, in several functionals alike. Growth counts as the film's where it's near its composition, the precursor doesn't go on depositing with its residues, and no one foreign solid stays favoured, with over one atom a nm² of its foreign elements on the face, through all the doses (in unlimited growth, the precursor's) of the last cycle, or of most of the last ones where they swing. One usually is after some dose, so a real film may be impure. Growth doesn't count as self-limited where a longer dose of the precursor, or of a co-reactant with Al or Zn, was found to raise the deposit steeply, to several layers. All four functionals put every checked deposition from a halide, a carbonyl or RuO4 too far uphill, by about half of its enthalpy's mean size, so a lack of growth, or etching, may be false even where they agree. This model missed our pass mark against published processes (70% of each outcome right, and temperatures within 50 K, better than guessing their median and 75% in order). So did an earlier version, whose cases guided its changes. It ran at its own doses, on flat faces, and is fitted to no case, but wasn't built blind to any. Growth counted, self-limited or not, at any temperature that the paper tried, unless one foreign solid stayed favoured. The figures are rev-vdW-DF2's. Its new cases are too few for a pass. Of 6 processes that grew the metal, it grew it in 3, but all of those are just old cases with one more dose. In 6 that grew an oxide or a nitride, it grew no metal, but nothing else either. For 7 precursors, its temperatures of decomposition were a mean 219 K from the published ones (42% of the absolute temperature; +162 K with its sign), or 120 K (23%; +40 K) if their carbon can become graphite, against 85 K for guessing their median. Many of the published ones are only upper bounds, and one is disputed. On the old cases, which are no test of the changes, it grew the metal in 19 of the 24 that did (RPBE in 4, and rev-vdW-DF2 in 2 if every adsorbate crowds every other), and wrongly in 3 of the 11 that didn't. It was off by 78 K (16%; +58 K) in 18 lowest reported temperatures of growth, against 47 K for guessing, and by 267 K (50%; +255 K) in 8 of decomposition, or 126 K (24%; +37 K) with graphite, against 86 K. Temperatures outside 50 to 650 °C count as those ends, and without graphite 9 of the 15 precursors didn't decompose below 650 °C. Most of the processes that grew the metal burn the ligands of Ru, Rh or Ir, and none confirms the model's growth from a chloride, or of a silicide or an aluminide. The model also missed our pass mark on published processes for Co, Cu, Ni, Pt, W and four nitrides, with no silicide or aluminide among them. They were listed beforehand, but the model was then changed after runs on closely related cycles, and a few weren't calculated. In rev-vdW-DF2 it grew the metal in 13 of 15 that did (7 if every adsorbate crowds every other, and 4 in RPBE), though two of those were only a Cu precursor's own decomposition. The count stayed at 13 until more of nitrogen's steps were added, which made it 14, but that came after these results had been seen, so the gain is no test. It grew the metal in just 2 of 12 more that had been set aside as poorer tests. It grew a conducting nitride in 2 of 10 that did, and only from 450 °C. Of 28 that gave an oxide, another nitride or nothing, it wrongly grew the conductor in 11 (4 with that crowding), and nothing in 14. With O₂ or O₃ as the only co-reactant, all 12 processes of Co, Cu, Ni and W really gave oxides, but it gave the metal in 7. It was off by a mean 122 K (23% of the absolute temperature; +89 K with its sign) in 11 lowest reported temperatures of growth, most of all on the nitrides, against 79 K for guessing their median. In 11 temperatures of decomposition, many only bounds and none on Cu or Ni, it was off by 264 K (51%; +264 K), or 135 K (26%; +84 K) with graphite, against 66 K. Those figures count as 650 °C the 2 that didn't grow below that, and the 7 that didn't decompose (1 with graphite)."], "members": [{"member": "Al(C2H5)3", "note": "Any metal from the precursor by itself grows at this compound face's rates, though it would soon cover the face, so such growth may be false. The precursor's carbon has no sink in the model's main runs, so any that stays shuts the face, and limits the growth by assumption. A lack of deposition by the precursor alone, or a window's upper end, is therefore no sign that it's stable. In the other limit, if its carbon can also become graphite with no barrier, which may be too easy, the precursor alone first goes on depositing at 425 °C in rev-vdW-DF2. Only bare C atoms and chains become graphite, so any other fragments can jam the face, and delay that by over 100 K.", "rev-vdW-DF2": 0.0, "r²SCAN+rVV10": 0.0, "optB88-vdW": 0.0, "RPBE": 0.0}, {"member": "Al(CH3)2Cl and then H2", "note": "Any metal from the precursor by itself grows at this compound face's rates, though it would soon cover the face, so such growth may be false. The precursor's carbon has no sink in the model's main runs, so any that stays shuts the face, and limits the growth by assumption. A lack of deposition by the precursor alone, or a window's upper end, is therefore no sign that it's stable. In the other limit, if its carbon can also become graphite with no barrier, which may be too easy, the precursor alone first goes on depositing at 425 °C in rev-vdW-DF2. Only bare C atoms and chains become graphite, so any other fragments can jam the face, and delay that by over 100 K.", "rev-vdW-DF2": 0.0, "r²SCAN+rVV10": 0.0, "optB88-vdW": 0.0, "RPBE": 0.0}, {"member": "Al(CH3)3", "note": "Any metal from the precursor by itself grows at this compound face's rates, though it would soon cover the face, so such growth may be false. The precursor's carbon has no sink in the model's main runs, so any that stays shuts the face, and limits the growth by assumption. A lack of deposition by the precursor alone, or a window's upper end, is therefore no sign that it's stable. In the other limit, if its carbon can also become graphite with no barrier, which may be too easy, the precursor alone first goes on depositing at 425 °C in rev-vdW-DF2. Only bare C atoms and chains become graphite, so any other fragments can jam the face, and delay that by over 100 K.", "rev-vdW-DF2": 0.0, "r²SCAN+rVV10": 0.0, "optB88-vdW": 0.0, "RPBE": 0.0}, {"member": "Al(CH3)3 and then H2", "note": "Any metal from the precursor by itself grows at this compound face's rates, though it would soon cover the face, so such growth may be false. The precursor's carbon has no sink in the model's main runs, so any that stays shuts the face, and limits the growth by assumption. A lack of deposition by the precursor alone, or a window's upper end, is therefore no sign that it's stable. In the other limit, if its carbon can also become graphite with no barrier, which may be too easy, the precursor alone first goes on depositing at 425 °C in rev-vdW-DF2. Only bare C atoms and chains become graphite, so any other fragments can jam the face, and delay that by over 100 K.", "rev-vdW-DF2": 0.0, "r²SCAN+rVV10": 0.0, "optB88-vdW": 0.0, "RPBE": 0.0}, {"member": "Al(CH3CH(CH2)CH3)3", "note": "Any metal from the precursor by itself grows at this compound face's rates, though it would soon cover the face, so such growth may be false. The precursor's carbon has no sink in the model's main runs, so any that stays shuts the face, and limits the growth by assumption. A lack of deposition by the precursor alone, or a window's upper end, is therefore no sign that it's stable. In the other limit, if its carbon can also become graphite with no barrier, which may be too easy, the precursor alone first goes on depositing at 425 °C in rev-vdW-DF2. Only bare C atoms and chains become graphite, so any other fragments can jam the face, and delay that by over 100 K.", "rev-vdW-DF2": 0.0, "r²SCAN+rVV10": 0.0, "optB88-vdW": 0.0, "RPBE": 0.0}, {"member": "Al(N(CH3)2)3 and then H2", "note": "Any metal from the precursor by itself grows at this compound face's rates, though it would soon cover the face, so such growth may be false. The precursor's carbon has no sink in the model's main runs, so any that stays shuts the face, and limits the growth by assumption. A lack of deposition by the precursor alone, or a window's upper end, is therefore no sign that it's stable. In the other limit, if its carbon can also become graphite with no barrier, which may be too easy, the precursor alone first goes on depositing at 425 °C in rev-vdW-DF2. Only bare C atoms and chains become graphite, so any other fragments can jam the face, and delay that by over 100 K.", "rev-vdW-DF2": 0.0, "r²SCAN+rVV10": 0.0, "optB88-vdW": 0.0, "RPBE": 0.0}, {"member": "AlCl3 and then H2", "note": "Any metal from the precursor by itself grows at this compound face's rates, though it would soon cover the face, so such growth may be false. The precursor's carbon has no sink in the model's main runs, so any that stays shuts the face, and limits the growth by assumption. A lack of deposition by the precursor alone, or a window's upper end, is therefore no sign that it's stable. In the other limit, if its carbon can also become graphite with no barrier, which may be too easy, the precursor alone first goes on depositing at 425 °C in rev-vdW-DF2. Only bare C atoms and chains become graphite, so any other fragments can jam the face, and delay that by over 100 K.", "rev-vdW-DF2": 0.0, "r²SCAN+rVV10": 0.0, "optB88-vdW": 0.0, "RPBE": 0.0}, {"member": "AlH(CH3)2", "note": "Any metal from the precursor by itself grows at this compound face's rates, though it would soon cover the face, so such growth may be false. The precursor's carbon has no sink in the model's main runs, so any that stays shuts the face, and limits the growth by assumption. A lack of deposition by the precursor alone, or a window's upper end, is therefore no sign that it's stable. In the other limit, if its carbon can also become graphite with no barrier, which may be too easy, the precursor alone first goes on depositing at 425 °C in rev-vdW-DF2. Only bare C atoms and chains become graphite, so any other fragments can jam the face, and delay that by over 100 K. No calculated solid limits how fast AlH3 can leave, so that volatility is assumed.", "rev-vdW-DF2": 0.0, "r²SCAN+rVV10": 0.0, "optB88-vdW": 0.0, "RPBE": 0.0}, {"member": "AlH3(N(CH3)3)", "note": "Any metal from the precursor by itself grows at this compound face's rates, though it would soon cover the face, so such growth may be false. The precursor's carbon has no sink in the model's main runs, so any that stays shuts the face, and limits the growth by assumption. A lack of deposition by the precursor alone, or a window's upper end, is therefore no sign that it's stable. In the other limit, if its carbon can also become graphite with no barrier, which may be too easy, the precursor alone first goes on depositing at 425 °C in rev-vdW-DF2. Only bare C atoms and chains become graphite, so any other fragments can jam the face, and delay that by over 100 K. No calculated solid limits how fast AlH3 can leave, so that volatility is assumed.", "rev-vdW-DF2": 0.0, "r²SCAN+rVV10": 0.0, "optB88-vdW": 0.0, "RPBE": 0.0}], "agreement": {"margin": 25.0, "all methods but RPBE": {"on_each_member's_sign": {"agree": 0, "disagree": 0, "too_close_to_tell": 9}, "on_each_pair's_order": {"agree": 0, "disagree": 0, "too_close_to_tell": 36}}, "all methods": {"on_each_member's_sign": {"agree": 0, "disagree": 0, "too_close_to_tell": 9}, "on_each_pair's_order": {"agree": 0, "disagree": 0, "too_close_to_tell": 36}}, "r²SCAN+rVV10 against rev-vdW-DF2": {"on_each_member's_sign": {"agree": 0, "disagree": 0, "too_close_to_tell": 9}, "on_each_pair's_order": {"agree": 0, "disagree": 0, "too_close_to_tell": 36}, "mean_difference": 0.0, "mean_absolute_difference_as_percent_of_the_mean_size": null, "mean_absolute_difference_in_changes_between_members_as_percent_of_their_mean_size": null}, "optB88-vdW against rev-vdW-DF2": {"on_each_member's_sign": {"agree": 0, "disagree": 0, "too_close_to_tell": 9}, "on_each_pair's_order": {"agree": 0, "disagree": 0, "too_close_to_tell": 36}, "mean_difference": 0.0, "mean_absolute_difference_as_percent_of_the_mean_size": null, "mean_absolute_difference_in_changes_between_members_as_percent_of_their_mean_size": null}, "RPBE against rev-vdW-DF2": {"on_each_member's_sign": {"agree": 0, "disagree": 0, "too_close_to_tell": 9}, "on_each_pair's_order": {"agree": 0, "disagree": 0, "too_close_to_tell": 36}, "mean_difference": 0.0, "mean_absolute_difference_as_percent_of_the_mean_size": null, "mean_absolute_difference_in_changes_between_members_as_percent_of_their_mean_size": null}}}]}